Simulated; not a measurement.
{"formula": "La2Se5", "space_group": "Cmcm", "property": "orbital make-up of the electronic states", "method": {"name": "r²SCAN+rVV10, with Löwdin's projections of the states", "program": "our DFT code", "known_error": "In our tests on 61 crystals, our DFT code and VASP agreed within 0.05 eV on a centre and 1 point on a share nine times in ten, but another choice of orbitals often changes a share by 10 to 60% of itself, and typically moves a centre by 0.1 eV, or by 0.3 for an early metal's d and 0.7 for a metal's p."}, "notes": ["Our DFT code projects the states on free atoms' orbitals, made orthogonal by Löwdin's method, and our own script averages over energy, so counts and shares are approximate.", "A shell's centre is the mean energy of the middle 80% of its filled states, over all its element's atoms, and its marks are the means around their 10% and 90% points. Its count includes its share of the bonds, so a formally empty shell has one too.", "Energies are from the Fermi level, and states are counted down to −12 eV, or −17 for La 5d and Se 4p. A shell may have gaps between its marks, so its centre is a mean and needn't be a level. Weight in a distant band can pull a mark far out, and the centre too.", "Densities of states are of both spins, and are converged to about 5%, except beside narrow peaks and in dips. Those at the Fermi level are averaged over about 0.1 eV, so beside a steep edge they take in its tail.", "The rest of the states lies in shells that aren't named, such as most elements' outer s, or in no orbital, as between the atoms. Most metals' empty p shells aren't projected on, so their neighbours' counts and shares take in part of that weight.", "The d shell of La is wide enough to take in part of the neighbours' states, so its weight in the filled states and at the Fermi level can be too high.", "The f shell of La is empty in the free atom, so its count is mixed in from other states, and its weight in the filled states and at the Fermi level depends much on the projection.", "These states are calculated without spin–orbit coupling, which would split Se 4p."], "values": {"filled_shells": {"La 5d": {"electrons_per_atom": 1.9, "centre_eV": null, "lower_mark_eV": null, "upper_mark_eV": -1.4}, "La 4f": {"electrons_per_atom": 0.2, "centre_eV": -1.87, "lower_mark_eV": -3.5, "upper_mark_eV": -0.8}, "Se 4p": {"electrons_per_atom": 4.3, "centre_eV": -2.68, "lower_mark_eV": -4.9, "upper_mark_eV": -1.1}}, "states_at_the_fermi_level_per_eV_per_atom": 0.16, "mean_states_per_eV_per_atom_in_ranges_from_the_fermi_level": {"−1.5 to 0 eV": 0.47, "−0.3 to 0 eV": 0.17, "0 to 0.3 eV": 0.17, "0 to 1.5 eV": 0.21}, "shares_at_the_fermi_level_percent": {"Se 4p": 86, "La 5d": 4, "La 4f": 3, "the rest": 6}, "states_at_the_fermi_level_per_eV_per_atom_of_its_element": {"La 5d": 0.022, "La 4f": 0.017, "Se 4p": 0.19}}, "structure": {"cell": {"a": 4.088, "b": 42.521, "c": 4.114}, "sites": [["La", "4c", 0, 0.0985, 0.25], ["La", "4c", 0, 0.3077, 0.25], ["Se", "4c", 0, 0.1737, 0.25], ["Se", "4c", 0, 0.3806, 0.25], ["Se", "4c", 0, 0.5412, 0.25], ["Se", "4c", 0, 0.75, 0.25], ["Se", "4c", 0, 0.9587, 0.25]], "relaxed_in": "r²SCAN+rVV10", "starting_structure": "a guess, made by putting other elements into another crystal's structure, and relaxing or resizing it with learned potentials"}, "ground_state": {"method": "r²SCAN+rVV10", "program": "our DFT code", "energy_above_hull_meV_per_atom": 67, "magnetic_order": "none"}, "notes_on_the_results": {"notes": ["Part of La 5d lies far down, among the s bands, which pull its lower mark down to −12.2 eV, and can pull its centre too, which comes out at −3.73 eV, so neither is given as a value.", "Within 1.5 eV of the Fermi level the density of states, per eV and atom and averaged over about 0.1 eV, is highest (1.04) at the lower end of that range. Within 1.5 eV of the Fermi level it is lowest (0.16) at the Fermi level."]}, "run_times": {"this_property": ["Our DFT code, r²SCAN+rVV10 single point with density of states (14 atoms, 9×9×9 k-mesh, 16×16×16 k-mesh for the density of states): 14 min on 16 vCPUs (Intel Xeon)."]}}